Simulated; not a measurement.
{"reaction": "BBr3 + AlH3 → BHBr2 + AlH2Br", "what": "Exchange of ligands in the gas: Br on B changes places with H on the Al of AlH3.", "about": "One reaction of two uncharged molecules in the gas. The first is a precursor for atomic layer or chemical vapour deposition, a fragment of one or the product of its earlier exchanges, and the other a co-reactant, etchant, by-product or radical that it may meet. Such reactions run where doses overlap, and are only analogues of those on a surface. The reaction was listed by rule, so the same pair may react faster in another way, and its molecules may never have been made. Each is taken as a monomer, though some, such as BH3 and many of Al's, dimerise. Formulas show which atoms are joined, and no multiple bonds.", "method": {"program": "PySCF 2.15.1, in Gaussian basis sets with density fitting. Elements beyond Kr have scalar-relativistic core potentials, and lighter ones no relativity.", "search": "The learned potential OrbMol-v2 searched each molecule's shapes, conformers and spins. It sought the path from random guesses with the bonds half made, and by drawing the free molecules together, and followed each saddle down on both sides. Isomers of one complex are taken to interconvert freely.", "structures": "The lowest few forms of each molecule and the lowest path's saddles were relaxed in ωB97X-D3(BJ), in def2-TZVP with def2-SVP on C and H. So were that path's intermediates, and the reactants' complex and the deepest one where the potential binds them by over 34 kJ/mol, in one whole spin. That functional also gave the harmonic vibrations (by finite differences), the dipoles, the Mayer bond orders and the Hirshfeld charges, whose free atoms are spherical, spin-restricted Hartree–Fock ones.", "energies": "Single points on those structures in def2-TZVPD, with no counterpoise correction. ωB97M-V is the main method, and each molecule has the spin that is lowest in it. Open shells are unrestricted, and so is a singlet saddle, pair's complex or molecule with a partly filled d shell, where ωB97X-D3(BJ) finds that lower. Those states were tested for stability only in that functional, from which the others start. The d⁰ molecules of Cr, Ru and Os were tested too, unless a doubt says otherwise, but are taken as open shells only where all four functionals prefer that by 8 kJ/mol or more, since exact exchange favours it. Other singlet molecules are restricted and untested. r²SCAN has no exact exchange, and usually puts barriers too low. Spin–orbit coupling is left out, but for the levels of free O, OH and halogen atoms, which are from separate first-order PBE0 runs in our DFT code.", "CCSD(T)": "On restricted Hartree–Fock orbitals with a frozen core, in def2-TZVPP, plus MP2's change on going to def2-QZVPP. It isn't extrapolated to a complete basis. Transition metals' outer s and p shells, and the d shells of Ga to Br and In to I, are correlated in these valence bases with no counterpoise correction, which overbinds their saddles and complexes (by up to 26 kJ/mol, or 39%, in a few tests in MP2).", "thermal_terms": "Ideal gases at 1 bar, of rigid rotors with unscaled harmonic vibrations, each in one conformer. The entropy of modes under about 100 cm⁻¹ is damped by Grimme's formula. All the methods share these terms.", "rates": "Transition-state theory from the free reactants over each saddle, with Eckart's tunnelling. That is in series with their meeting, as hard spheres 5 Å across, and with the products' parting, by detailed balance with such a meeting (or for a single product, with its falling apart at kT/h). They're forward rates, in the limit of high pressure, with any complex in a steady state. An error of 10 kJ/mol changes one eightfold at 300 °C. The shared entropies' error can be tenfold too, and isn't in the spread."}, "known_errors": ["Against measurements on small molecules, ωB97M-V missed three of our five marks. Its reaction enthalpies are off by 7 kJ/mol on average (8%) in 27 cases with no transition metal, which passed, and by 20 (24%) in 14 with one, which missed. Its 16 rates of abstraction are off threefold on average, which passed. Its 12 other rates are off twentyfold, and their changes between like cases by 106%, which missed. The worst are its only two of transition metals: Ti(NMe2)4 with NH3 is ten million times too slow, for no known reason, and Fe(CO)4 with H2, which changes spin, 20,000 times too fast. Its 20 activation energies are off by 7 kJ/mol (42%), which missed. In that order CCSD(T), which lacks that Ti case, is off by 6%, 16%, elevenfold, eightfold and 21%. Four more cases have no calculated rate. Nearly all the rates are of silanes and germanes, and none is of Mo, W, Ru, Rh or Ir, nor of an exchange between centres, a silylation, an addition to an oxo or a transfer of O.", "In 47 random cases with a rate, most of them small, a separate search from other random starts gave one over ten times higher in 1 (2%), by 300,000 times, and over ten times lower in 2.", "DFT refines only the potential's lowest saddle for a stage, unless that fails. "], "molecules": {"BBr3": {"spin": "singlet", "reacting_bonds": ["B–Br 1.89 Å, order 1.38"], "charges_e": ["B +0.09"], "dipole_D": 0.0, "symmetry_number": 6}, "AlH3": {"spin": "singlet", "reacting_bonds": ["Al–H 1.59 Å, order 0.95"], "charges_e": ["Al +0.49"], "dipole_D": 0.0, "symmetry_number": 6}, "BHBr2": {"spin": "singlet", "reacting_bonds": ["B–H 1.19 Å, order 0.99"], "charges_e": ["B +0.12"], "dipole_D": 0.44, "symmetry_number": 2}, "AlH2Br": {"spin": "singlet", "reacting_bonds": ["Al–Br 2.25 Å, order 1.18"], "charges_e": ["Al +0.49"], "dipole_D": 1.27, "symmetry_number": 2}}, "reaction_enthalpy_at_298_K_kJ_mol": {"ωB97M-V": -99.7, "PW6B95-D3(BJ)": -99.9, "PBE0-D3(BJ)": -97.7, "r²SCAN-D4": -100.0, "CCSD(T)": -100.3, "range": "2.6 kJ/mol, 3% of their mean size", "signs": "agree"}, "of_which_zero_point_kJ_mol": 9.3, "reaction_entropy_at_298_K_J_mol_K": 24.3, "ωB97M-V_reaction_free_energy_at_1_bar_kJ_mol": {"100 °C": -108.8, "200 °C": -111.2, "300 °C": -113.6, "400 °C": -115.9}, "paths": [{"whole_spin": "singlet", "tries": 64, "path": "The lowest found. A lower one may exist.", "stages": [{"no_barrier": "On the potential the free reactants can fall together into an intermediate with both the old and the new bonds with no barrier. ωB97X-D3(BJ) single points at 18 places on that approach, from +0 to -144 kJ/mol over those molecules in their lowest spins, show none over 4 kJ/mol, though one between two of them wouldn't show, and that functional and basis tend to bind more than ωB97M-V does."}, {"saddle_between": "an intermediate with both the old and the new bonds and the products' complex, by descents in DFT", "imaginary_mode_cm-1": "21i", "enthalpy_over_the_free_reactants_at_298_K_kJ_mol": {"ωB97M-V": -111.1, "PW6B95-D3(BJ)": -115.9, "PBE0-D3(BJ)": -115.9, "r²SCAN-D4": -116.3, "CCSD(T)": -109.4, "range": "6.9 kJ/mol, 6% of their mean size", "signs": "agree"}, "of_which_zero_point_kJ_mol": 13.8, "entropy_at_298_K_J_mol_K": -132.5, "parting": ["B–Br 2.90 Å, order 0.16", "Al–H 1.98 Å, order 0.18"], "forming": ["B–H 1.21 Å, order 0.79", "Al–Br 2.28 Å, order 1.01"], "other_bonds_between_the_two": ["B–Al 2.78 Å, order 0.13"], "charge_on_the_first_reactants_atoms_e": -0.07, "structure_Å": "Br 0.00 0.00 0.00; B 1.40 -1.25 0.09; Br 1.36 -2.94 -0.75; Br 3.35 0.08 -1.62; Al 3.83 0.00 0.61; H 4.83 -1.12 1.07; H 3.37 1.23 1.47; H 2.22 -1.11 0.97"}], "lowest_complexes_found": [{"what": "the products' complex", "enthalpy_over_the_free_reactants_at_298_K_kJ_mol": {"ωB97M-V": -215.9, "PW6B95-D3(BJ)": -223.4, "PBE0-D3(BJ)": -226.3, "r²SCAN-D4": -224.4, "range": "10.4 kJ/mol, 5% of their mean size", "signs": "agree"}, "entropy_at_298_K_J_mol_K": -133.4, "parting": ["B–Br 4.02 Å, order 0.00", "Al–H 3.33 Å, order 0.00"], "forming": ["B–H 1.19 Å, order 0.99", "Al–Br 2.24 Å, order 1.21"], "other_bonds_between_the_two": ["B–Al 2.44 Å, order 0.22", "B–H 1.27 Å, order 0.60", "Br–Al 2.35 Å, order 0.79"], "charge_on_the_first_reactants_atoms_e": -0.2}, {"what": "an intermediate with both the old and the new bonds", "enthalpy_over_the_free_reactants_at_298_K_kJ_mol": {"ωB97M-V": -111.5, "PW6B95-D3(BJ)": -116.8, "PBE0-D3(BJ)": -122.2, "r²SCAN-D4": -117.0, "range": "10.7 kJ/mol, 9% of their mean size", "signs": "agree"}, "entropy_at_298_K_J_mol_K": -137.8, "parting": ["B–Br 2.16 Å, order 0.69", "Al–H 1.79 Å, order 0.35"], "forming": ["B–H 1.26 Å, order 0.60", "Al–Br 2.38 Å, order 0.76"], "other_bonds_between_the_two": ["B–Al 2.50 Å, order 0.19"], "charge_on_the_first_reactants_atoms_e": -0.11}]}], "rates": {"°C": [100, 200, 300, 400], "log10_rate_constant_cm3_per_molecule_and_s": {"ωB97M-V": [-9.4, -9.3, -9.3, -9.2], "PW6B95-D3(BJ)": [-9.4, -9.3, -9.3, -9.2], "PBE0-D3(BJ)": [-9.4, -9.3, -9.3, -9.2], "r²SCAN-D4": [-9.4, -9.3, -9.3, -9.2], "CCSD(T)": [-9.4, -9.3, -9.3, -9.2], "range": [0.0, 0.0, 0.0, 0.0]}, "ωB97M-V_log10_chance_per_collision": [0.0, 0.0, 0.0, 0.0], "ωB97M-V_limited_at_300_°C_by": "the reactants' meeting, so this is only a ceiling, and the need to line up can make the real rate far lower", "ωB97M-V_tunnelling_factor_at_the_highest_saddle": [1.0, 1.0, 1.0, 1.0]}, "doubts": ["Some of these results are doubtful; see the notes after them."], "notes_on_the_results": {"doubts": ["Its highest saddle lies below the free reactants in electronic energy, where transition-state theory overstates the rate."]}, "run_times": ["search over shapes, conformers and spins, with the learned potential OrbMol-v2, 4 runs (4 atoms): 13 to 17 s each on 4 vCPUs (AMD EPYC, Intel Xeon).", "ωB97X-D3(BJ) relaxations and vibrations, and single points in four functionals, in PySCF (4 atoms): 130 s on 8 vCPUs (AMD EPYC).", "ωB97X-D3(BJ) relaxations and vibrations, and single points in four functionals, in PySCF, 3 runs (4 atoms): 15 to 90 s each on 4 vCPUs (AMD EPYC).", "search for a reaction's path, with the learned potential OrbMol-v2 (8 atoms): 79 s on 16 vCPUs (Intel Xeon).", "ωB97X-D3(BJ) single points along a path, in PySCF (8 atoms): 169 s on 8 vCPUs (AMD EPYC).", "ωB97X-D3(BJ) saddle search and vibrations, and single points in four functionals, in PySCF (8 atoms): 1,183 s on 8 vCPUs (AMD EPYC).", "ωB97X-D3(BJ) relaxation of a complex, its vibrations, and single points in four functionals, in PySCF, 2 runs (8 atoms): 375 to 512 s each on 8 vCPUs (AMD EPYC, Intel Xeon).", "CCSD(T) in a triple-zeta basis, and MP2 in that and a quadruple-zeta one, in PySCF (8 atoms): 825 s on 16 vCPUs (AMD EPYC).", "CCSD(T) in a triple-zeta basis, and MP2 in that and a quadruple-zeta one, in PySCF, 2 runs (4 atoms): 49 to 186 s each on 8 vCPUs (AMD EPYC).", "CCSD(T) in a triple-zeta basis, and MP2 in that and a quadruple-zeta one, in PySCF, 2 runs (4 atoms): 7 to 25 s each on 4 vCPUs (AMD EPYC)."]}